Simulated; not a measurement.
{"property": "local vibrational modes of a defect", "host": "β-Si₃N₄", "formula": "Si3N4", "defect": "C on a site of N", "symbol": "C_N", "charge": "+1", "space_group_of_the_host": "P6_3/m", "series": ["Local modes of an atom on a site of N in β-Si₃N₄", "Local modes of C_N in β-Si₃N₄, by charge", "Local modes of C_N(+1) across hosts"], "method": "Every value is calculated by DFT, and not measured, in the plane-wave PAW program VASP 6.6.1, and is in the meta-GGA r²SCAN unless it's under another method's name. The cell has 84 sites, on the lattice of r²SCAN in our DFT code, with one mean-value k-point, a cutoff of 500 eV and the PAW files C_GW_new, N_GW_new and Si. Its charge has a uniform background, and its forces no correction for that. Each run began with a rough one in PBEsol, from neutral atoms, whose mismatch in charge can set off a BRMIX warning there. The form and spin that it starts from were the lowest at this charge in HSE06, in a search of many sites, shapes and spins in our DFT code, on an earlier build, in which this charge is stable for some Fermi levels. That leaves out states whose carrier spreads into the host's bands. Such a search misses a lower form in about 4% of cases. r²SCAN relaxed that start, and moved the light atom (C#1) by ±0.02 Å along three axes. The other force constants began as the perfect supercell's in r²SCAN, with guessed springs for new bonds. Those that a local mode needs were then calculated, by further moves along it, until at least 95% of it lay along calculated moves. That analysis is by our own code. To compare methods, the screened hybrid HSE06 and the GGAs PBEsol and RPBE were each set to relax the defect in that cell, and to move one light atom there along its stiffest axis. All keep that one lattice. Each method's own would change its values. There is no dispersion term, spin–orbit coupling, temperature or zero-point expansion of the lattice.", "lab_check": "For modes of heavier atoms, r²SCAN passed a check against 45 measured lines in semiconductors, with none in an oxide. It found no mode for one. Its harmonic values of the rest were 2.0% off on average and 9% at worst, and its changes between defects in one host were 8% off, with the right sign in 269 of the 270 that were over 3%. HSE06 was about 2% off, and PBEsol and RPBE 3 to 4% too low. Over both H and heavier atoms, 45 isotope shifts were 4.6% off. Most of the measured lines were read in abstracts, reviews and tables, and no mode in a gap of the host's bands was among them.", "known_error": "In 95 defects in oxides, nitrides and other crystals with wide gaps, a cell of about twice this size changed local modes by 0.5% on average and 2.6% at most, but for one that relaxed otherwise. A 2×2×2 k-mesh changed those of about 120 defects by 0.2% on average and 3% at most. Harder PAW files at 950 eV changed 115 defects' modes by 0.5% on average and 7% at most. Moving every atom changed three defects' by at most 0.2%. A mode near a band's edge can count as local in one cell and not in another, and one can be missed if it's weakly localised, above all in a gap, or if it lies mostly on a displaced neighbour. Under 1,000 cm⁻¹ HSE06's values, which come from its forces, are now and then rough. ", "definitions": "A local mode here lies outside the perfect crystal's phonon bands (over 1% above their top, or in a gap and 2.5% clear of them), and has at least 30% of its kinetic energy on the light atoms and their neighbours. The defect's other atoms may have modes of their own, which are given apart, and only where they were calculated and lie over 2% above the bands. The point group is that of the atoms within about 3 Å of the defect, to 0.05 Å. Modes that it makes degenerate are given as one, at their mean, since the cell's shape and its k-points can split them, and can lower the point group too. Wavenumbers are harmonic unless they're called anharmonic, and are for each element's commonest isotope. Whether a mode shows in infrared absorption or Raman scattering isn't calculated. A light atom's force constants and own wavenumbers are with every other atom held, along its three principal axes, and aren't lines of a spectrum. Its quartiles are those of the wavenumbers among which its kinetic energy along that axis is shared once all atoms move. Inside the host's bands these are rough, since they rest mostly on the perfect crystal's force constants, and are no sharp lines. A small v is a vacancy.", "structure_in_r²SCAN": {"shape": "One C lies 0.59 Å from a 3-fold site of N, with 1 N at 1.73 Å and 3 Si at 1.90 Å.", "point_group": "C3", "atoms_Å": {"C#1": "0.000 0.000 0.000", "N#2": "0.000 0.000 1.729", "Si#3": "1.672 0.739 -0.532", "Si#4": "-0.196 -1.818 -0.532", "Si#5": "-1.476 1.078 -0.532"}, "largest_force_left_eV/Å": 0.006}, "electrons_in_r²SCAN": {"net_spin_μB": 0, "least_gap_within_one_spin_at_the_k_point_eV": 3.79, "energies_of_other_net_spins_above_it_unrelaxed_eV": {"2 μB": 4.0}}, "top_of_the_host's_phonon_bands_in_r²SCAN": "1121 cm⁻¹, from the force constants of a perfect cell of 168 sites. Those lack the long-range field of the longest longitudinal optical waves, which may lie higher, or in a gap. Without that field a gap among the optical bands can also close, and a mode in it then isn't listed.", "local_modes": "In r²SCAN none was found about C#1, whose motion is shared among the host's own modes, or only weakly localised.", "light_atoms_in_r²SCAN": [{"atom": "C#1", "neighbours_Å": {"N#2": 1.729, "Si#3": 1.903, "Si#5": 1.904, "Si#4": 1.904}, "principal_axes": [{"axis": "-0.99 -0.16 0.00", "force_constant_eV/Å²": 29.0, "own_wavenumber_cm⁻¹": 811, "quartiles_cm⁻¹": [850, 850, 860]}, {"axis": "-0.16 0.99 0.00", "force_constant_eV/Å²": 29.0, "own_wavenumber_cm⁻¹": 810, "quartiles_cm⁻¹": [850, 850, 860]}, {"axis": "0.00 0.00 1.00", "force_constant_eV/Å²": 12.3, "own_wavenumber_cm⁻¹": 528, "quartiles_cm⁻¹": [450, 510, 600]}]}], "own_wavenumber_of_C#1_along_its_stiffest_axis": {"by_method_cm⁻¹": {"r²SCAN": 811, "HSE06": 814, "PBEsol": 793, "RPBE": 803, "r²SCAN on a shifted 2×2×2 k-mesh": 812}, "methods'_range_as_%_of_their_mean": 2.6}, "bonds_by_method_Å": {"C#1–N#2": {"r²SCAN": 1.729, "HSE06": 1.675, "PBEsol": 1.651, "RPBE": 1.687, "r²SCAN on a shifted 2×2×2 k-mesh": 1.732}}, "host_crystal": {"primitive_cell_Å": ["0.0000 0.0000 -2.9061", "3.8027 -6.5865 0.0000", "-7.6055 0.0000 0.0000"], "supercell_matrices": {"84 sites": [[2, 1, 0], [2, -1, -1], [-2, 0, -1]]}}, "run_times": ["r²SCAN relaxation, force constants and local modes, in VASP, in the small cell (84 atoms): 2,836 s on 16 vCPUs (AMD EPYC).", "HSE06 relaxation and displacements, in VASP, in the small cell (84 atoms): 1,128 s on 16 vCPUs (AMD EPYC).", "PBEsol relaxation and displacements, in VASP, in the small cell (84 atoms): 158 s on 16 vCPUs (AMD EPYC).", "RPBE relaxation and displacements, in VASP, in the small cell (84 atoms): 215 s on 16 vCPUs (AMD EPYC).", "r²SCAN relaxation and displacements, in VASP, in the small cell, on a 2×2×2 k-mesh (84 atoms): 684 s on 16 vCPUs (Intel Xeon).", "r²SCAN single point at another spin, in VASP, in the small cell (84 atoms): 107 s on 16 vCPUs (AMD EPYC)."]}